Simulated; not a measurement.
{"formula": "ScRhGa4", "space_group": "Cmcm", "property": "Bader charges", "method": {"name": "r²SCAN, with Bader's analysis of the density", "program": "our DFT code", "known_error": "In our tests on over 100 crystals, our DFT code's and VASP's mean charges of an element differed by 0.01 e in the median, and by about 0.3 e at most, in perchlorates, where our DFT code's match a calculation with all the electrons."}, "notes": ["Sites are numbered by element in the order of the structure's list, and are given only where an element's atoms differ by 0.05 e or more.", "A Bader charge is not an oxidation state: in a salt it's usually smaller, and in an alloy it also counts how the atoms share the space.", "Our own script averages the atoms' charges, and gives any maximum of the density on a bond between two like atoms of a non-metal or metalloid to those atoms.", "Electrons between the atoms, as in an electride, count as an atom's unless the density has a maximum there."], "structure": {"cell": {"a": 4.134, "b": 15.051, "c": 6.459}, "sites": [["Sc", "4c", 0, 0.3729, 0.25], ["Rh", "4c", 0, 0.7193, 0.25], ["Ga", "4a", 0, 0, 0], ["Ga", "4c", 0, 0.5581, 0.25], ["Ga", "8f", 0, 0.1773, 0.0453]], "relaxed_in": "r²SCAN", "starting_structure": "a guess, made by putting other elements into a known structure and scaling its cell"}, "values": {"mean_charges_e": {"Sc": 1.55, "Rh": -1.22, "Ga": -0.08}, "charges_of_unlike_sites_e": {"Ga1": -0.29, "Ga2": -0.15, "Ga3": 0.05}, "mean_basin_volumes_Å3": {"Sc": 12.1, "Rh": 19.8, "Ga": 17.1}}, "ground_state": {"method": "r²SCAN", "program": "our DFT code", "energy_above_hull_meV_per_atom": 73, "magnetic_order": "none"}, "run_times": {"this_property": ["Our DFT code, r²SCAN single point with Bader charges (12 atoms, 480 k-points): 13 s on 16 vCPUs (AMD EPYC)."]}}